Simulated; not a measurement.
{"material": "Fd-3m Ge(111) on R-3c Al₂O₃(0001)", "family": "junctions of semiconductors and insulators", "design": {"substrate": "Al2O3", "film": "Ge", "fit": 1}, "method": "One abrupt interface between two stoichiometric slabs in vacuum, at 0 K, with the film strained to the substrate. Indices are on the axes of each space group's standard setting. Each crystal was relaxed beforehand in r²SCAN+rVV10 in VASP. The learned potential PET-MAD ranked its faces and endings, and with D3 chose the arrangement, and but for magnetic metals and some other magnets set the film's thinning and inner displacements and each slab's far face, which DFT holds as they are. r²SCAN+rVV10 in our DFT code (PAW, 480 eV, dipole correction) relaxed up to 6 Å on each side of the interface, and the same atoms of each slab alone, for up to three pairs of endings. The values are those of the pair with the highest work of separation less the cost of its two cuts, which is the potential's less what the bare slabs gain in DFT. Band edges are those of the unstrained bulk crystals in HSE06, plus any spin–orbit shift from r²SCAN in VASP, lined up by the atoms' potentials in each slab's middle, and followed to the interface along any field there.", "check_against_measurements": {"summary": "The valence offsets were compared with published measurements on 103 pairs, whatever face was measured, and the conduction offsets on 40, many of them derived from measured gaps. They were 0.91 and 0.93 eV off (root mean square). Half of the valence offsets were within 0.38 eV, but 19 missed by over 1 eV, and the worst by 3.9 eV. Sorted afterwards, those with a face that is said to be made neutral by a partly filled plane, or with a warning of a field, did no better than predicting no change, and those with a gap of over 6 eV were about 1.2 eV off. The work and the dipole are unchecked. About a fifth of the library was added after this comparison: most of its magnets, ordered alloys and semimetals, every crystal of over 24 atoms, and those with Pr, Nd or a noble gas.", "properties": {"valence offset": {"bar": "missed, with a mean error in a change of 0.92 eV, against a bar of 0.35 and 1.76 for predicting no change", "least_change_taken_as_resolved": "0.95 eV"}, "conduction offset": {"bar": "missed, with a mean error in a change of 0.70 eV, against a bar of 0.35 and 1.42 for predicting no change", "least_change_taken_as_resolved": "0.95 eV"}}}, "known_limit": "Our DFT code often warns that a k-mesh, which is shifted off Γ, lacks the crystal's symmetry. For 107 bulk crystals with that warning, the HSE06 gaps were within 0.1 eV of VASP's. Its effect on the slabs is untested.", "warnings": ["Nothing tests how far the two crystals would react in time, or whether this interface could be grown. Other faces, endings or oxygen contents can give very different values."], "caution": "Some of these results are doubtful; see the notes after them.", "substrate": {"formula": "Al2O3", "space_group": "R-3c", "lattice_lengths_A": [4.749, 4.749, 12.952], "face": "(0001)", "cells_in_the_ending": 1, "outer_planes_before_relaxing": "Al, O₃ at 0.8 Å, Al at 1.7 Å, Al at 2.2 Å", "on_the_relaxed_bare_face": "each element's outermost atom lies at a depth of 0.0 Å for Al and 0.2 Å for O", "hse06_gap_eV": 8.2, "r2scan_rvv10_gap_without_spin_orbit_coupling_eV": 7.18, "spin_orbit_coupling_included": false, "bare_ionisation_energy_eV": 7.6, "bare_electron_affinity_eV": -0.6}, "film": {"formula": "Ge", "space_group": "Fd-3m", "lattice_lengths_A": [5.658, 5.658, 5.658], "face": "(111)", "cells_in_the_ending": 1, "outer_planes_before_relaxing": "Ge, Ge at 0.8 Å", "note": "The lattice lengths are the unstrained crystal's, and the bare levels the strained film's.", "hse06_gap_eV": 0.67, "r2scan_rvv10_gap_without_spin_orbit_coupling_eV": 0.44, "spin_orbit_coupling_included": true, "bare_ionisation_energy_eV": 4.88, "bare_electron_affinity_eV": 4.21}, "fit": "4 cells of Ge(111) on 3 of Al₂O₃(0001), with [1-10] along [10-10], in 58.6 Å² and 180 atoms; the film is strained by +2.8% and +2.8% in the plane and −1.3% along its normal", "values": {"valence_offset_eV": 3.88, "conduction_offset_eV": -3.64, "work_of_separation_J_per_m2": 0.79, "shortest_distance_across_A": 1.99, "interface_dipole_eV": 1.17, "alignment": "straddling (type I), with the lower conduction edge in Ge and the higher valence edge in Ge"}, "standard_errors": {}, "definitions": {"valence_offset_eV": "The film's valence edge less the substrate's.", "conduction_offset_eV": "The film's conduction edge less the substrate's.", "work_of_separation_J_per_m2": "The energy to part the interface into two relaxed slabs, with the film still strained.", "shortest_distance_across_A": "The shortest distance between an atom of the substrate and one of the film.", "interface_dipole_eV": "How far joining raises the film's levels against the substrate's, from where a common vacuum level puts them."}, "search": ["the learned potential PET-MAD, with D3's dispersion, relaxed 32 placings, and has a work of separation of 0.70 J/m² for this one", "Al₂O₃ ends, before relaxing and in one cell of its face, in Al, O₃ at 0.8 Å, Al at 1.7 Å, Al at 2.2 Å", "Ge ends, before relaxing and in one cell of its face, in Ge, Ge at 0.8 Å", "the far face of Ge, away from the interface, is capped with hydrogen, which the count of atoms includes"], "other_endings": [], "bonding": "shortest distance across 1.99 Å (Ge–O, the film's atom first); contacts within 1.17 times their covalent radii and 0.7 Å of both atoms' shortest: Ge–O 1.7 per nm² at 1.99 Å, Ge–Al 3.4 per nm² at 2.41–2.46 Å", "structure": {"cell_A": [[0.0, 8.226, 0.0], [-7.124, -4.113, 0.0], [0.0, 0.0, 53.76]], "symbols": "Al O O O Al Al O O O Al Al O O O Al Al O O O Al Al O O O Al Al O O O Al Al O O O Al Al O O O Al Al O O O Al Al O O O Al Al O O O Al Al O O O Al Al O O O Al Al O O O Al Al O O O Al Al O O O Al Al O O O Al Al O O O Al Al O O O Al Al O O O Al Al O O O Al Al O O O Al Al O O O Al Al O O O Al Ge Ge Ge Ge Ge Ge Ge Ge Ge Ge Ge Ge Ge Ge H Ge Ge Ge Ge Ge Ge Ge Ge Ge Ge Ge Ge Ge Ge H Ge Ge Ge Ge Ge Ge Ge Ge Ge Ge Ge Ge Ge Ge H Ge Ge Ge Ge Ge Ge Ge Ge Ge Ge Ge Ge Ge Ge H", "substrate_atoms": 120, "positions_from_the_learned_potential_A": [[-4.75, 2.74, 6.95], [-3.95, 1.27, 7.14], [-3.87, 4.17, 7.14], [-1.68, 2.78, 7.14], [-2.37, 1.37, 8.02], [-7.12, 4.11, 8.29], [-3.11, 0.09, 9.29], [-0.9, 1.37, 9.29], [-3.11, 2.65, 9.29], [-4.75, 2.74, 10.16], [-2.37, 1.37, 10.62], [-4.02, 4.0, 11.46], [-6.2, 2.74, 11.46], [-4.02, 1.48, 11.46], [-2.37, 4.11, 12.3], [-4.75, 2.74, 12.78], [-3.1, 2.85, 13.62], [-5.67, 4.11, 13.62], [-0.73, 1.26, 13.62], [-2.37, 1.37, 14.46], [-4.75, 0.0, 14.94], [-1.65, 2.63, 15.78], [-3.83, 1.37, 15.78], [-1.65, 0.11, 15.78], [-4.75, 2.74, 16.62], [-2.37, 1.37, 17.1], [-5.48, 1.48, 17.94], [-3.29, 2.74, 17.94], [-5.48, 4.0, 17.94], [-2.36, 4.11, 18.8], [-4.74, 2.75, 19.25], [-4.02, 1.29, 20.14], [-3.87, 4.11, 20.14], [-1.66, 2.83, 20.09], [-2.36, 1.35, 21.12], [-4.75, -0.04, 21.43], [-3.17, 0.07, 22.26], [-0.87, 1.31, 22.22], [-3.05, 2.71, 22.27], [-4.74, 2.74, 22.33], [-7.12, -1.37, 6.95], [-6.32, -2.84, 7.14], [-6.25, 0.06, 7.14], [-4.05, -1.33, 7.14], [-4.75, 5.48, 8.02], [-2.37, 4.11, 8.29], [-5.49, 4.2, 9.29], [-3.27, 5.48, 9.29], [-5.49, -1.46, 9.29], [-7.12, -1.37, 10.16], [-4.75, -2.74, 10.62], [-6.4, -0.11, 11.46], [-1.45, 2.74, 11.46], [-6.4, -2.63, 11.46], [-4.75, -0.0, 12.3], [-7.12, -1.37, 12.78], [-5.48, -1.26, 13.62], [-0.92, 4.11, 13.62], [-3.1, 5.37, 13.62], [-4.75, 5.48, 14.46], [-7.12, 4.11, 14.94], [-4.02, -1.48, 15.78], [-6.2, -2.74, 15.78], [-4.02, 4.22, 15.78], [-0.0, 2.74, 16.62], [-4.75, 5.48, 17.1], [-0.73, 1.48, 17.94], [-5.67, -1.37, 17.94], [-0.73, 4.0, 17.94], [-4.76, -0.0, 18.82], [-0.0, 2.74, 19.29], [-6.37, -2.85, 20.11], [-6.21, 0.01, 20.11], [-4.04, -1.27, 20.12], [-4.76, -2.71, 21.16], [-0.01, 0.01, 21.37], [-5.56, 4.22, 22.31], [-3.24, 5.46, 22.26], [-5.52, -1.41, 22.31], [-0.09, 2.74, 22.73], [-2.37, -1.37, 6.95], [-1.57, 5.38, 7.14], [-1.5, 0.06, 7.14], [-6.43, 2.78, 7.14], [-7.12, 1.37, 8.02], [-4.75, -0.0, 8.29], [-0.74, 4.2, 9.29], [-5.65, 1.37, 9.29], [-0.74, 6.76, 9.29], [-2.37, 6.85, 10.16], [-0.0, 5.48, 10.62], [-1.65, -0.11, 11.46], [-3.83, -1.37, 11.46], [-1.65, 5.6, 11.46], [-0.0, 8.23, 12.3], [-2.37, 6.85, 12.78], [-0.73, 6.97, 13.62], [-3.29, -0.0, 13.62], [-5.48, 1.26, 13.62], [-0.0, 5.48, 14.46], [-2.37, 4.11, 14.94], [-6.4, 2.63, 15.78], [-1.45, 5.48, 15.78], [-6.4, 0.11, 15.78], [-2.37, 6.85, 16.62], [-7.12, 1.37, 17.1], [-3.1, 5.6, 17.94], [-0.92, 6.85, 17.94], [-3.1, -0.11, 17.94], [-0.0, 0.0, 18.8], [-2.38, -1.37, 19.28], [-1.64, 5.38, 20.08], [-1.47, 0.01, 20.07], [-6.35, 2.83, 20.13], [-0.01, 5.47, 21.1], [-2.37, 4.14, 21.39], [-0.79, 4.22, 22.21], [-5.61, 1.29, 22.33], [-0.7, 6.81, 22.17], [-2.33, 6.86, 22.73], [-3.9, -1.36, 45.27], [-5.09, 0.7, 44.53], [-5.08, 0.7, 42.09], [-6.27, -1.36, 41.31], [-6.26, -1.36, 38.86], [-3.89, -1.36, 38.08], [-3.89, -1.36, 35.63], [-5.08, 0.7, 34.86], [-5.08, 0.7, 32.41], [-6.26, -1.36, 31.64], [-6.28, -1.35, 29.2], [-3.93, -1.36, 28.41], [-3.95, -1.34, 25.94], [-5.14, 0.75, 25.23], [-3.9, -1.36, 46.81], [-3.9, 2.75, 45.27], [-5.09, 4.81, 44.53], [-5.08, 4.81, 42.09], [-6.27, 2.75, 41.31], [-6.26, 2.76, 38.86], [-3.89, 2.76, 38.08], [-3.89, 2.76, 35.63], [-5.08, 4.81, 34.86], [-5.08, 4.81, 32.41], [-6.26, 2.76, 31.64], [-6.22, 2.76, 29.19], [-3.86, 2.76, 28.31], [-3.72, 2.76, 25.77], [-5.12, 4.78, 25.27], [-3.9, 2.75, 46.81], [-0.34, 0.7, 45.27], [-1.53, 2.75, 44.53], [-1.52, 2.75, 42.09], [-2.7, 0.7, 41.31], [-2.7, 0.7, 38.86], [-0.33, 0.7, 38.08], [-0.33, 0.7, 35.63], [-1.52, 2.76, 34.86], [-1.51, 2.76, 32.41], [-2.7, 0.7, 31.64], [-2.7, 0.7, 29.17], [-0.31, 0.68, 28.43], [-0.39, 0.65, 25.98], [-1.28, 2.76, 25.03], [-0.34, 0.69, 46.81], [-0.34, 4.81, 45.27], [-1.53, 6.86, 44.53], [-1.52, 6.87, 42.09], [-2.7, 4.81, 41.31], [-2.7, 4.81, 38.86], [-0.33, 4.81, 38.08], [-0.33, 4.81, 35.63], [-1.52, 6.87, 34.86], [-1.51, 6.87, 32.41], [-2.7, 4.81, 31.64], [-2.7, 4.82, 29.17], [-0.31, 4.84, 28.43], [-0.39, 4.87, 25.98], [-1.6, 6.87, 25.15], [-0.34, 4.81, 46.81]], "relaxed_positions_A": [[-4.75, 2.74, 6.95], [-3.95, 1.27, 7.14], [-3.87, 4.17, 7.14], [-1.68, 2.78, 7.14], [-2.37, 1.37, 8.02], [-7.12, 4.11, 8.29], [-3.11, 0.09, 9.29], [-0.9, 1.37, 9.29], [-3.11, 2.65, 9.29], [-4.75, 2.74, 10.16], [-2.37, 1.37, 10.62], [-4.02, 4.0, 11.46], [-6.2, 2.74, 11.46], [-4.02, 1.48, 11.46], [-2.37, 4.11, 12.3], [-4.75, 2.74, 12.78], [-3.1, 2.85, 13.62], [-5.67, 4.11, 13.62], [-0.73, 1.26, 13.62], [-2.37, 1.37, 14.46], [-4.75, 0.0, 14.94], [-1.65, 2.63, 15.78], [-3.83, 1.37, 15.78], [-1.65, 0.11, 15.78], [-4.75, 2.74, 16.62], [-2.37, 1.37, 17.1], [-5.48, 1.48, 17.94], [-3.29, 2.74, 17.94], [-5.48, 4.0, 17.94], [-2.35, 4.11, 18.79], [-4.72, 2.74, 19.18], [-4.05, 1.34, 20.25], [-3.89, 4.07, 20.17], [-1.65, 2.82, 20.07], [-2.32, 1.34, 21.16], [-4.71, -0.1, 21.48], [-3.1, 0.01, 22.21], [-0.83, 1.29, 22.2], [-3.06, 2.68, 22.23], [-4.75, 2.68, 21.85], [-7.12, -1.37, 6.95], [-6.32, -2.84, 7.14], [-6.25, 0.06, 7.14], [-4.05, -1.33, 7.14], [-4.75, 5.48, 8.02], [-2.37, 4.11, 8.29], [-5.49, 4.2, 9.29], [-3.27, 5.48, 9.29], [-5.49, -1.46, 9.29], [-7.12, -1.37, 10.16], [-4.75, -2.74, 10.62], [-6.4, -0.11, 11.46], [-1.45, 2.74, 11.46], [-6.4, -2.63, 11.46], [-4.75, 0.0, 12.3], [-7.12, -1.37, 12.78], [-5.48, -1.26, 13.62], [-0.92, 4.11, 13.62], [-3.1, 5.37, 13.62], [-4.75, 5.48, 14.46], [-7.12, 4.11, 14.94], [-4.02, -1.48, 15.78], [-6.2, -2.74, 15.78], [-4.02, 4.22, 15.78], [0.0, 2.74, 16.62], [-4.75, 5.48, 17.1], [-0.73, 1.48, 17.94], [-5.67, -1.37, 17.94], [-0.73, 4.0, 17.94], [-4.77, -0.03, 18.82], [0.01, 2.73, 19.3], [-6.35, -2.89, 20.09], [-6.19, 0.02, 20.13], [-4.04, -1.27, 20.1], [-4.75, -2.73, 21.19], [0.03, -0.0, 21.4], [-5.51, 4.18, 22.32], [-3.2, 5.46, 22.23], [-5.54, -1.44, 22.31], [-0.11, 2.74, 22.8], [-2.37, -1.37, 6.95], [-1.57, 5.38, 7.14], [-1.5, 0.06, 7.14], [-6.43, 2.78, 7.14], [-7.12, 1.37, 8.02], [-4.75, -0.0, 8.29], [-0.74, 4.2, 9.29], [-5.65, 1.37, 9.29], [-0.74, 6.76, 9.29], [-2.37, 6.85, 10.16], [-0.0, 5.48, 10.62], [-1.65, -0.11, 11.46], [-3.83, -1.37, 11.46], [-1.65, 5.6, 11.46], [0.0, 8.23, 12.3], [-2.37, 6.85, 12.78], [-0.73, 6.97, 13.62], [-3.29, 0.0, 13.62], [-5.48, 1.26, 13.62], [0.0, 5.48, 14.46], [-2.37, 4.11, 14.94], [-6.4, 2.63, 15.78], [-1.45, 5.48, 15.78], [-6.4, 0.11, 15.78], [-2.37, 6.85, 16.62], [-7.12, 1.37, 17.1], [-3.1, 5.6, 17.94], [-0.92, 6.85, 17.94], [-3.1, -0.11, 17.94], [-0.03, 0.05, 18.76], [-2.39, -1.37, 19.27], [-1.66, 5.36, 20.04], [-1.41, -0.03, 20.06], [-6.17, 2.73, 20.3], [-0.1, 5.43, 21.01], [-2.37, 4.1, 21.41], [-0.75, 4.2, 22.15], [-5.41, 1.23, 22.65], [-0.65, 6.75, 22.12], [-2.25, 6.83, 22.77], [-3.84, -1.22, 45.0], [-5.03, 0.84, 44.27], [-5.02, 0.84, 41.82], [-6.2, -1.21, 41.04], [-6.2, -1.21, 38.59], [-3.83, -1.21, 37.82], [-3.83, -1.21, 35.37], [-5.02, 0.85, 34.59], [-5.01, 0.84, 32.14], [-6.2, -1.21, 31.37], [-6.26, -1.21, 28.95], [-3.95, -1.22, 28.09], [-4.07, -1.12, 25.59], [-5.23, 1.02, 24.63], [-3.84, -1.22, 46.55], [-3.84, 2.9, 45.0], [-5.03, 4.95, 44.27], [-5.02, 4.95, 41.82], [-6.2, 2.9, 41.04], [-6.2, 2.9, 38.59], [-3.83, 2.9, 37.82], [-3.83, 2.9, 35.37], [-5.02, 4.96, 34.59], [-5.01, 4.96, 32.14], [-6.2, 2.9, 31.37], [-6.14, 2.88, 28.94], [-3.82, 2.88, 28.0], [-3.71, 2.88, 25.45], [-5.11, 4.89, 24.94], [-3.84, 2.89, 46.55], [-0.28, 0.84, 45.0], [-1.46, 2.9, 44.27], [-1.46, 2.9, 41.82], [-2.64, 0.84, 41.04], [-2.64, 0.84, 38.59], [-0.27, 0.85, 37.82], [-0.26, 0.84, 35.37], [-1.45, 2.9, 34.59], [-1.45, 2.9, 32.14], [-2.64, 0.85, 31.37], [-2.65, 0.81, 28.87], [-0.23, 0.79, 28.22], [-0.37, 0.78, 25.79], [-1.27, 2.9, 24.96], [-0.28, 0.84, 46.55], [-0.28, 4.95, 45.0], [-1.46, 7.01, 44.27], [-1.46, 7.01, 41.82], [-2.64, 4.95, 41.04], [-2.64, 4.96, 38.59], [-0.27, 4.96, 37.82], [-0.26, 4.96, 35.37], [-1.45, 7.01, 34.59], [-1.45, 7.01, 32.14], [-2.64, 4.96, 31.37], [-2.66, 4.96, 28.86], [-0.24, 4.99, 28.18], [-0.41, 5.05, 25.76], [-1.67, 7.04, 25.1], [-0.28, 4.95, 46.55]], "largest_force_eV_per_A": 0.135}, "notes_on_the_results": {"warnings": ["The joined cell has rearranged, moving an atom of Al in Al₂O₃ by 1.2 Å, and another search could end elsewhere."]}, "run_times": ["structure search with the learned potential PET-MAD and D3 (180 atoms): 533 s on 16 vCPUs (AMD EPYC).", "r²SCAN+rVV10 potentials and edges of a bulk crystal in our DFT code, 2 runs (2 to 10 atoms): 3 to 8 s each on 16 vCPUs (AMD EPYC).", "HSE06 band edges of a bulk crystal in our DFT code, 2 runs (2 to 10 atoms): 4 to 20 s each on 16 vCPUs (AMD EPYC, Intel Xeon).", "r²SCAN+rVV10 relaxation of a slab in our DFT code, 3 runs (60 to 180 atoms): 36 to 765 s each on 16 vCPUs (AMD EPYC).", "r²SCAN+rVV10 single point of a slab in our DFT code, 3 runs (60 to 180 atoms): 48 to 299 s each on 16 vCPUs (AMD EPYC, Intel Xeon)."]}